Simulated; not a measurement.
{"what": "One Ar atom of 50 eV hits bare Si₀.₅Ge₀.₅(100), with buckled dimers (p(2×2)), at 75° from the normal, as an ion from a plasma would", "aimed_at": "point 1 of an evenly scattered sequence, travelling at 198° from the x axis", "series": "Other records change one of the energy, the projectile, the angle, the aim and the surface.", "method": "Born–Oppenheimer dynamics on r²SCAN forces from plane-wave PAW DFT in VASP, at a cutoff of 400 eV, with the PAW files Si_GW, Ge_d, H_GW and Ar_GW, the Γ point, Gaussian smearing of 0.08 eV and no dipole correction. Our script moved the atoms by velocity Verlet, with a varying time step. The slab was relaxed in r²SCAN, to forces of 0.04 eV/Å, and starts at rest, with no thermal or zero-point motion. The Ar arrives as a neutral atom with 50 eV far from the surface, and stands for an ion that has been neutralised on its way in. The atoms at the slab's back are on weak springs, with friction and a mass of at least 16 daltons, so that they take up the shock as a deep solid would. Atoms over 6.3 Å to the side of the first contact have a weaker friction, which takes up what would have spread sideways, unless the projectile has touched them or they're off their sites. Spin-polarised states are tried as atoms come loose. They're also tried every 70 steps while a bond is broken. If a trial's state is lower, and the atom or group that gains the moment is loose, that gets the difference back as motion, having been pulled back by too high a state. Otherwise the difference is lost. Whatever comes clear of the slab is taken out of the cell, and its energy is corrected for the rest of its way by calculating it and the slab apart. The run ends 60 fs after the last atom had 1 eV or was on its way out, or at a limit of time or steps. It goes on for up to 510 fs after the hardest collision while a halogen, or a projectile heavier than He, is driven in and most of the energy is potential, since it may then rebound. If a bond has changed, an atom other than H is over 2 Å from its place, or the slab has gained or lost an atom, it's then relaxed with its back held, which is a sudden quench.", "surface": "The slab was cut from the bulk crystal, with 7 atomic layers and an H-capped back. The lowest 2 layers and their H are held. The alloy is one random arrangement, with each layer half Ge and every dimer Si–Ge, whereas Ge gathers at a real face. For this impact it was repeated sideways, to 2 times the area. The cell is Ge₅₆Si₅₆H₃₂, over 245 Å², and 9.5 Å thick. Here only 64 atoms count as its back, and the rest are free.", "known_errors": "This is one trajectory, and no yield or mean. The first collision changes smoothly with the aim and the energy, but what leaves and what damage stays can change wholly with a shift of a few tenths of an Å, as a real surface's vibrations would bring. The surface is undamaged, where one under a plasma is soon disordered. The electrons stay in their ground state, so an ion's neutralisation energy and any heating of the electrons are left out. The usual cells' sizes and frictions were tested with the learned potential NEP89 and a ZBL repulsion, on 780 impacts of Ar at 25 to 75 eV on 13 surfaces, against cells of about 800 to 1,500 atoms, which for the amorphous ones were wider but no deeper. The projectile's fate was the same in 97%, and the energy that it kept differed by a mean 0.4% of the impact's. Where either cell lost an atom off its top, both lost as many in about 70%. The counts of broken bonds differed by 28% of their mean. This sort of impact hasn't been checked against measurements.", "doubts": ["Some of these results are doubtful; see the notes after them."], "depths": "Depths count down from the host's top, which is the highest atom of its own elements in the slab at rest, outside any loose molecule, and are negative above that. Bonds are judged by distance.", "first_atoms_near_the_line_of_flight_in_r²SCAN": [{"atom": "Ge", "depth_Å": 0.0, "off_the_line_by_Å": 1.98, "bonded_to": "2 Ge and 1 Si", "its_shortest_bond_Å": 2.46, "Bader_charge_e": 0.07}, {"atom": "Si", "depth_Å": 0.94, "off_the_line_by_Å": 1.95, "bonded_to": "2 Ge and 1 Si", "its_shortest_bond_Å": 2.33, "Bader_charge_e": 0.03}, {"atom": "Ge", "depth_Å": 0.01, "off_the_line_by_Å": 1.2, "bonded_to": "1 Ge and 2 Si", "its_shortest_bond_Å": 2.45, "Bader_charge_e": 0.02}, {"atom": "Si", "depth_Å": 1.75, "off_the_line_by_Å": 1.91, "bonded_to": "1 Ge and 3 Si", "its_shortest_bond_Å": 2.33, "Bader_charge_e": 0.13}], "outcome_in_r²SCAN": "The Ar is reflected, and keeps 48.81 eV (97.6% of its energy). Nothing else leaves within 180 fs. No bond is left broken or new.", "the_trajectory_in_r²SCAN": {"fs": 180, "steps": 162, "the_projectile's_greatest_depth_Å": -1.44, "its_closest_approaches_Å": {"Ge": 2.05, "Si": 2.49}, "what_came_clear": [{"what": "Ar", "through": "the top", "clear_after_fs": 119, "kinetic_energy_far_away_eV": 48.81, "degrees_from_the_normal": 79, "turned_by_degrees": 27, "cost_of_the_rest_of_its_way_when_taken_out_eV": 0.02}], "greatest_kinetic_energy_of_one_of_the_slab's_atoms_eV": {"Si": {"in_the_trajectory": 0.1, "from_a_head-on_collision_of_two_free_atoms": 48.48}, "Ge": {"in_the_trajectory": 0.58, "from_a_head-on_collision_of_two_free_atoms": 45.79}}, "where_the_energy_is_at_the_end_eV": {"the_motion_of_all_that_left": 48.81, "the_motion_of_all_that_stayed": 0.51, "potential_energy": 0.99, "taken_up_by_friction": 0.14, "lost_by_the_total's_error": -0.45}, "some_steps": {"columns": ["fs", "the projectile's depth, Å", "its kinetic energy, eV", "its nearest atom, Å", "the slab's kinetic energy, eV", "the potential energy, eV"], "rows": [[0.8, -2.63, 50.02, "Ge 3.87", 0.0, -0.02], [5.0, -2.46, 49.95, "Ge 3.33", 0.0, 0.06], [9.2, -2.29, 49.62, "Ge 2.83", 0.0, 0.41], [13.4, -2.13, 48.67, "Ge 2.42", 0.01, 1.39], [17.7, -1.97, 47.26, "Ge 2.15", 0.07, 2.76], [22.0, -1.85, 46.75, "Ge 2.09", 0.27, 3.09], [26.3, -1.75, 47.66, "Ge 2.27", 0.49, 1.97], [30.6, -1.67, 48.66, "Ge 2.63", 0.58, 0.88], [50.2, -1.44, 45.46, "Ge 2.06", 0.69, 4.07], [69.2, -1.63, 47.9, "Ge 2.71", 0.93, 1.48], [94.7, -2.13, 47.78, "Ge 2.53", 0.67, 1.94], [116.0, -2.73, 48.83, "Ge 3.89", 0.62, 0.98], [156.2, null, null, null, 0.51, 1.04]]}}, "the_hardest_collision": {"about": "The step with the greatest force on the projectile, before anything had left. Its potential energy counts from the slab at rest and the projectile far away, and is a single point in each method on r²SCAN's structures. ", "fs": 50.2, "depth_Å": -1.44, "nearest_atom": "Ge", "distance_Å": 2.06, "r²SCAN_force_eV_per_Å": 9.3, "the_projectile's_kinetic_energy_eV": 45.46, "potential_energy_eV": {"r²SCAN": 4.06, "r²SCAN+rVV10": 3.93, "PBEsol": 3.65, "RPBE": 4.5, "HSE06": 4.21}, "the_methods'_spread": "0.85 eV, which is 2% of the impact's energy"}, "starting_structure": {"about": "36 atoms at and beneath the first contact, relaxed in r²SCAN. All places are in Cartesian Å, with x and y from the aim, and z from the host's top. The line of flight crosses x = y = 0 at z = 1.96.", "cell": [[11.067, 11.067, 0.0], [-11.067, 11.067, 0.0], [0.0, 0.0, 23.5]], "r²SCAN_gap_on_these_k-points_eV": 0.59, "atoms": ["Ge -0.47 0.65 0.00", "Ge 5.74 -0.61 -0.01", "Ge -5.33 -0.61 -0.01", "Ge 5.10 -4.85 -0.06", "Ge 0.20 5.04 -0.07", "Ge 0.20 -6.02 -0.07", "Si 2.00 3.64 -0.92", "Si -3.51 -1.97 -0.94", "Si -2.26 2.05 -0.95", "Si 3.27 -3.50 -0.97", "Ge -4.41 1.23 -1.45", "Ge 6.66 1.23 -1.45", "Ge -1.35 -1.20 -1.46", "Ge 4.16 4.36 -1.48", "Si 1.19 -4.32 -1.54", "Si 1.19 6.74 -1.54", "Ge 1.24 1.53 -1.72", "Si 4.11 -1.46 -1.75", "Si -1.43 4.09 -1.74", "Ge -0.06 -2.76 -2.89", "Ge 5.37 2.75 -2.92", "Si 2.69 0.03 -2.97", "Ge -2.88 0.03 -3.10", "Ge 2.64 5.56 -3.13", "Ge 2.64 -5.50 -3.13", "Si -0.13 2.80 -3.23", "Si 5.42 -2.75 -3.23", "Si 1.32 -1.35 -4.30", "Ge -1.52 -4.12 -4.38", "Si 4.00 1.40 -4.41", "Si -1.47 1.39 -4.48", "Si 4.06 -4.13 -4.49", "Ge 1.24 4.17 -4.58", "Ge -0.07 -0.02 -5.75", "Ge 2.66 -2.71 -5.78", "Si 2.70 2.79 -5.85"]}, "notes_on_the_results": {"doubts": ["The total energy's final error, of 0.45 eV (under 1% of the impact's energy), is over a tenth of the little that the projectile lost."]}, "run_times": ["r²SCAN relaxation in VASP (144 atoms): 4,425 s on 32 vCPUs (AMD EPYC).", "single points of a free atom or molecule in VASP, in several spin states (r²SCAN) (1 atoms): 32 s on 16 vCPUs (AMD EPYC).", "a leg of a r²SCAN trajectory in VASP, 3 runs (145 atoms): 1,467 to 7,352 s each on 32 vCPUs (AMD EPYC).", "single points in VASP (r²SCAN, r²SCAN+rVV10, PBEsol, RPBE), 2 runs (144 to 145 atoms): 518 to 1,728 s each on 32 vCPUs (Intel Xeon).", "single points of a free atom or molecule in VASP, in several spin states (r²SCAN, r²SCAN+rVV10, PBEsol, RPBE) (1 atoms): 54 s on 16 vCPUs (AMD EPYC).", "r²SCAN single point in VASP, with Bader's charges by critic2 (144 atoms): 305 s on 32 vCPUs (AMD EPYC).", "single points in VASP (r²SCAN, HSE06), 2 runs (144 to 145 atoms): 2,214 to 2,682 s each on 32 vCPUs (AMD EPYC, Intel Xeon).", "single points of a free atom or molecule in VASP, in several spin states (r²SCAN, HSE06) (1 atoms): 52 s on 16 vCPUs (AMD EPYC)."]}